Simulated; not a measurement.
{"reaction": "Ru(cyclo[CHCHCHCHN])(EtCp) + Si(OH)3(Si(OH)3) → Ru(cyclo[CHCHCHCHN])(Si(OH)3) + Si(OH)3(cyclo[C(CH2CH3)CHCHCHCH])", "site": "Si(OH)3(Si(OH)3) stands for an oxygen vacancy, which is an Si–Si bond. The surface is silica.", "what": "Exchange. It breaks Ru–C and Si–Si, and makes Ru–Si and Si–C.", "abbreviations": {"EtCp": "ethylcyclopentadienyl, C7H9"}, "about": "In area-selective deposition, unwanted growth often starts at a few sites or flaws of the surface that should stay bare. This is one first reaction at such a site, of a precursor, a fragment of one, an inhibitor, a co-reactant or a by-product. The second reactant is a small molecule that stands for one site of a surface, and its other groups only cap the bonds that would go on into the solid. It's free in the gas, so it lacks the solid's stiffness, crowding and neighbouring sites, and a cap that bends round and binds can set a value or a trend. Each molecule is taken as a monomer, though some dimerise, as many of Al's do. The entropies and rates are those of two free molecules, so they don't give a chance of sticking to a surface. The reaction was listed by rule, so the same pair may react faster in another way, and its molecules may never have been made. A complex may be held by a cap, and needn't be the lowest. Formulas show which atoms were joined at the start, and no multiple bonds.", "method": {"program": "PySCF 2.15.1, in Gaussian basis sets with density fitting. Elements beyond Kr have scalar-relativistic core potentials, and lighter ones no relativity.", "search": "The learned potential OrbMol-v2 searched each molecule's shapes, conformers and spins. It sought the path from random guesses with the bonds half made, and by drawing the free molecules together, and followed each saddle down on both sides. Isomers of one complex are taken to interconvert freely.", "structures": "The lowest few forms of each molecule and the lowest path's saddles were relaxed in ωB97X-D3(BJ), in def2-TZVP with def2-SVP on C and H. So were that path's intermediates, and the reactants' complex and the deepest one where the potential binds them by over 34 kJ/mol, in one whole spin. That functional also gave the harmonic vibrations (by finite differences), the dipoles, the Mayer bond orders and the Hirshfeld charges, whose free atoms are spherical, spin-restricted Hartree–Fock ones.", "energies": "Single points on those structures in def2-TZVPD, with no counterpoise correction. ωB97M-V is the main method, and each molecule has the spin that is lowest in it. Open shells are unrestricted, and so is a singlet saddle, pair's complex or molecule with a partly filled d shell, where ωB97X-D3(BJ) finds that lower. Those states were tested for stability only in that functional, from which the others start. The d⁰ molecules of Cr, Ru and Os were tested too, unless a doubt says otherwise, but are taken as open shells only where all four functionals prefer that by 8 kJ/mol or more, since exact exchange favours it. Other singlet molecules are restricted and untested. r²SCAN has no exact exchange, and usually puts barriers too low. Spin–orbit coupling is left out, but for the levels of free O, OH and halogen atoms, which are from separate first-order PBE0 runs in our DFT code.", "thermal_terms": "Ideal gases at 1 bar, of rigid rotors with unscaled harmonic vibrations, each in one conformer. The entropy of modes under about 100 cm⁻¹ is damped by Grimme's formula. All the methods share these terms.", "rates": "Transition-state theory from the free reactants over each saddle, with Eckart's tunnelling. That is in series with their meeting, as hard spheres 5 Å across, and with the products' parting, by detailed balance with such a meeting (or for a single product, with its falling apart at kT/h). They're forward rates, in the limit of high pressure, with any complex in a steady state. An error of 10 kJ/mol changes one eightfold at 300 °C. The shared entropies' error can be tenfold too, and isn't in the spread."}, "known_errors": ["Against measurements on small molecules, ωB97M-V missed three of our five marks. Its reaction enthalpies are off by 7 kJ/mol on average (8%) in 27 cases with no transition metal, which passed, and by 20 (24%) in 14 with one, which missed. Its 16 rates of abstraction are off threefold on average, which passed. Its 12 other rates are off twentyfold, and their changes between like cases by 106%, which missed. The worst are its only two of transition metals: Ti(NMe2)4 with NH3 is ten million times too slow, for no known reason, and Fe(CO)4 with H2, which changes spin, 20,000 times too fast. Its 20 activation energies are off by 7 kJ/mol (42%), which missed. In that order CCSD(T), which lacks that Ti case, is off by 6%, 16%, elevenfold, eightfold and 21%. Four more cases have no calculated rate. Nearly all the rates are of silanes and germanes, and none is of Mo, W, Ru, Rh or Ir, nor of an exchange between centres, a silylation, an addition to an oxo or a transfer of O.", "In 47 random cases with a rate, most of them small, a separate search from other random starts gave one over ten times higher in 1 (2%), by 300,000 times, and over ten times lower in 2.", "DFT refines only the potential's lowest saddle for a stage, unless that fails. ", "No site's model was checked against a measurement on a surface. So a small difference between two sites may be chance."], "molecules": {"Ru(cyclo[CHCHCHCHN])(EtCp)": {"spin": "singlet", "reacting_bonds": ["Ru–C 2.16 Å, order 0.53; summed over that group's 5 donor atoms, 2.51"], "charges_e": ["Ru +0.31"], "dipole_D": 1.69, "symmetry_number": 1}, "Si(OH)3(Si(OH)3)": {"spin": "singlet", "reacting_bonds": ["Si–Si 2.32 Å, order 0.88"], "charges_e": ["Si +0.42"], "dipole_D": 0.12, "symmetry_number": 2}, "Ru(cyclo[CHCHCHCHN])(Si(OH)3)": {"spin": "singlet", "other_spins_over_it_kJ_mol": {"triplet": {"ωB97M-V": 51.0, "PW6B95-D3(BJ)": 58.5, "PBE0-D3(BJ)": 47.0, "r²SCAN-D4": 54.1}}, "reacting_bonds": ["Ru–Si 2.27 Å, order 1.01"], "charges_e": ["Ru +0.26"], "dipole_D": 1.39, "symmetry_number": 1}, "Si(OH)3(cyclo[C(CH2CH3)CHCHCHCH])": {"spin": "singlet", "reacting_bonds": ["Si–C 1.89 Å, order 0.88"], "charges_e": ["Si +0.51"], "dipole_D": 0.79, "symmetry_number": 1}}, "reaction_enthalpy_at_298_K_kJ_mol": {"ωB97M-V": 281.0, "PW6B95-D3(BJ)": 292.3, "PBE0-D3(BJ)": 290.3, "r²SCAN-D4": 278.9, "range": "13.4 kJ/mol, 5% of their mean size", "signs": "agree"}, "of_which_zero_point_kJ_mol": -3.9, "reaction_entropy_at_298_K_J_mol_K": 15.5, "ωB97M-V_reaction_free_energy_at_1_bar_kJ_mol": {"100 °C": 275.2, "200 °C": 273.5, "300 °C": 271.8, "400 °C": 270.1}, "paths": [{"whole_spin": "singlet", "tries": 340, "path": "The lowest found. A lower one may exist.", "stages": [{"saddle_between": "the reactants' complex and an intermediate that of the reacting bonds has only the old Ru–C and the new Ru–Si, by descents on the potential, whose saddle is like this one", "imaginary_mode_cm-1": "188i", "enthalpy_over_the_free_reactants_at_298_K_kJ_mol": {"signs": "agree"}, "of_which_zero_point_kJ_mol": 9.7, "entropy_at_298_K_J_mol_K": -231.3, "parting": ["Ru–C 2.10 Å, order 0.62; summed over that group's 5 donor atoms, 2.79", "Si–Si 2.46 Å, order 0.68"], "forming": ["Ru–Si 2.80 Å, order 0.35", "Si–C 3.76 Å, order 0.00"], "other_bonds_between_the_two": ["Ru–Si 2.94 Å, order 0.25"], "charge_on_the_first_reactants_atoms_e": 0.21, "structure_Å": "Ru 0.00 0.00 0.00; C -3.09 0.78 2.08; H -3.18 -0.27 2.39; H -3.23 0.83 0.99; H -3.92 1.34 2.55; C -1.75 1.38 2.48; H -1.68 2.41 2.09; H -1.68 1.45 3.58; C -0.54 0.62 2.01; C -0.36 -0.80 1.91; H -1.12 -1.56 2.09; C 1.00 -1.06 1.52; H 1.45 -2.04 1.36; C 1.68 0.19 1.41; H 2.72 0.33 1.16; C 0.72 1.22 1.69; H 0.91 2.29 1.67; C 0.11 -1.38 -1.87; H 0.98 -2.00 -2.03; C -1.00 -1.64 -1.02; H -1.16 -2.52 -0.39; C -1.86 -0.53 -1.19; H -2.85 -0.39 -0.75; N -1.44 0.28 -2.24; C -0.27 -0.23 -2.65; H 0.31 0.26 -3.43; O 2.83 2.46 -0.32; H 3.79 2.37 -0.37; Si 2.00 1.42 -1.34; O 2.25 1.80 -2.94; H 1.63 2.47 -3.27; O 2.91 0.02 -1.30; H 3.22 -0.20 -2.19; Si -0.05 2.75 -1.05; O 0.46 3.91 0.00; H 1.43 3.93 0.07; O 0.01 3.29 -2.63; H -0.71 3.86 -2.90; O -1.65 2.63 -0.67; H -2.06 2.00 -1.29"}, {"saddle_between": "an intermediate that of the reacting bonds has only the old Ru–C and the new Ru–Si and the products' complex, by descents on the potential, whose saddle is like this one", "imaginary_mode_cm-1": "72i", "enthalpy_over_the_free_reactants_at_298_K_kJ_mol": {"signs": "agree"}, "of_which_zero_point_kJ_mol": 5.3, "entropy_at_298_K_J_mol_K": -231.3, "parting": ["Ru–C 2.01 Å, order 0.68; summed over that group's 5 donor atoms, 1.47", "Si–Si 3.89 Å, order 0.00"], "forming": ["Ru–Si 2.32 Å, order 0.92", "Si–C 1.96 Å, order 0.81"], "other_bonds_between_the_two": ["Ru–Si 2.95 Å, order 0.14"], "charge_on_the_first_reactants_atoms_e": 0.16, "structure_Å": "Ru 0.00 0.00 0.00; C 0.28 3.15 -3.74; H 1.35 3.33 -3.89; H -0.28 3.91 -4.31; H 0.04 2.17 -4.17; C -0.09 3.23 -2.25; H 0.13 4.23 -1.88; H -1.17 3.07 -2.12; C 0.66 2.15 -1.41; C 2.17 2.10 -1.55; H 2.81 2.98 -1.43; C 2.57 0.83 -1.71; H 3.60 0.48 -1.77; C 1.39 -0.07 -1.76; H 1.45 -1.07 -2.21; C 0.24 0.76 -1.85; H -0.64 0.59 -2.47; C -0.75 -1.71 1.03; H -0.13 -2.53 1.39; C -1.22 -0.57 1.76; H -0.99 -0.31 2.79; C -2.08 0.12 0.85; H -2.58 1.07 1.03; N -2.20 -0.51 -0.34; C -1.36 -1.60 -0.27; H -1.28 -2.30 -1.10; O 2.30 -2.24 0.92; H 3.24 -2.44 0.94; Si 1.94 -0.63 1.10; O 3.45 0.06 0.88; H 3.42 1.02 0.81; O 1.61 -0.31 2.73; H 2.38 -0.39 3.30; Si 0.44 2.89 0.39; O -1.16 3.09 0.69; H -1.39 3.93 1.08; O 1.10 4.40 0.21; H 1.79 4.59 0.85; O 1.32 2.34 1.66; H 1.12 1.51 2.13"}], "lowest_complexes_found": [{"what": "the reactants' complex", "enthalpy_over_the_free_reactants_at_298_K_kJ_mol": {"ωB97M-V": -53.4, "PW6B95-D3(BJ)": -52.0, "PBE0-D3(BJ)": -55.8, "r²SCAN-D4": -54.7, "range": "3.8 kJ/mol, 7% of their mean size", "signs": "agree"}, "entropy_at_298_K_J_mol_K": -196.2, "parting": ["Ru–C 2.15 Å, order 0.54; summed over that group's 5 donor atoms, 2.55", "Si–Si 2.33 Å, order 0.88"], "forming": ["Ru–Si 4.58 Å, order 0.00", "Si–C 4.77 Å, order 0.00"], "charge_on_the_first_reactants_atoms_e": 0.15}, {"what": "an intermediate that of the reacting bonds has only the old Ru–C and the new Ru–Si", "enthalpy_over_the_free_reactants_at_298_K_kJ_mol": {"ωB97M-V": -18.3, "PW6B95-D3(BJ)": -6.5, "PBE0-D3(BJ)": -12.2, "r²SCAN-D4": -25.5, "range": "19.0 kJ/mol, 122% of their mean size", "signs": "agree"}, "entropy_at_298_K_J_mol_K": -218.1, "parting": ["Ru–C 2.19 Å, order 0.54; summed over that group's 5 donor atoms, 2.33", "Si–Si 2.96 Å, order 0.10"], "forming": ["Ru–Si 2.34 Å, order 0.86", "Si–C 3.25 Å, order 0.04"], "other_bonds_between_the_two": ["Ru–Si 2.34 Å, order 0.85"], "charge_on_the_first_reactants_atoms_e": 0.31}]}], "rates": {"°C": [100, 200, 300, 400], "log10_rate_constant_cm3_per_molecule_and_s": {"ωB97M-V": [-48.2, -39.8, -34.3, -30.5], "PW6B95-D3(BJ)": [-49.8, -41.0, -35.4, -31.4], "PBE0-D3(BJ)": [-49.5, -40.8, -35.2, -31.2], "r²SCAN-D4": [-47.9, -39.6, -34.1, -30.3], "range": [1.9, 1.4, 1.3, 1.1]}, "ωB97M-V_log10_chance_per_collision": [-38.5, -30.2, -24.8, -21.0], "ωB97M-V_limited_at_300_°C_by": "the products' parting, so this is only a ceiling, and the need to line up can make the real rate far lower", "ωB97M-V_tunnelling_factor_at_the_highest_saddle": [1.0, 1.0, 1.0, 1.0]}, "doubts": ["Some of these results are doubtful; see the notes after them."], "notes_on_the_results": {"doubts": ["In the product the new group has bent back and binds the metal again (Ru–O 2.21 Å, order 0.32), which lowers its enthalpy and entropy. A surface may not allow that, unless it's by a neighbouring group of the site itself."]}, "run_times": ["search over shapes, conformers and spins, with the learned potential OrbMol-v2 (26 atoms): 200 s on 16 vCPUs (AMD EPYC).", "ωB97X-D3(BJ) relaxations and vibrations, and single points in four functionals, in PySCF, 3 runs (14 to 26 atoms): 511 to 8,035 s each on 8 vCPUs (AMD EPYC).", "search over shapes, conformers and spins, with the learned potential OrbMol-v2, 3 runs (14 to 23 atoms): 56 to 139 s each on 4 vCPUs (AMD EPYC).", "ωB97X-D3(BJ) relaxations and vibrations, and single points in four functionals, in PySCF (17 atoms): 3,196 s on 16 vCPUs (AMD EPYC).", "search for a reaction's path, with the learned potential OrbMol-v2 (40 atoms): 10,840 s on 16 vCPUs (AMD EPYC).", "ωB97X-D3(BJ) saddle search and vibrations, and single points in four functionals, in PySCF, 2 runs (40 atoms): 11,222 to 12,665 s each on 32 vCPUs (AMD EPYC).", "ωB97X-D3(BJ) relaxation of a complex, its vibrations, and single points in four functionals, in PySCF, 2 runs (40 atoms): 15,073 to 17,286 s each on 32 vCPUs (AMD EPYC).", "search for forms with a further donor on the metal, with the learned potential OrbMol-v2 (17 atoms): 34 s on 8 vCPUs (AMD EPYC)."]}